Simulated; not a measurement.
{"material": "Cmcm Nb₂B₃(010) on Pnma CuSbS₂(001)", "family": "metals on semiconductors and insulators", "design": {"substrate": "CuSbS2", "film": "Nb2B3", "fit": 1}, "method": "One abrupt interface between two stoichiometric slabs in vacuum, at 0 K, with the film strained to the substrate. Indices are on the axes of each space group's standard setting. Each crystal was relaxed beforehand in r²SCAN+rVV10 in VASP. The learned potential PET-MAD ranked its faces and endings, and with D3 chose the arrangement, and but for magnetic metals and some other magnets set the film's thinning and inner displacements and each slab's far face, which DFT holds as they are. r²SCAN+rVV10 in our DFT code (PAW, 480 eV, dipole correction) relaxed up to 6 Å on each side of the interface, and the same atoms of each slab alone, for up to three pairs of endings. The values are those of the pair with the highest work of separation less the cost of its two cuts, which is the potential's less what the bare slabs gain in DFT. Band edges are those of the unstrained bulk crystals in HSE06, plus any spin–orbit shift from r²SCAN in VASP, lined up by the atoms' potentials in each slab's middle, and followed to the interface along any field there.", "check_against_measurements": {"summary": "The barriers were compared with published measurements on 249 pairs, whatever face was measured and with a pair's two barriers related by its measured gap, and were 0.45 eV off for electrons and 0.53 for holes (root mean square), with the largest misses on wide gaps. Their differences between two substrates under one metal beat predicting none, though for electrons only narrowly without the gaps of over 5 eV, but those between two metals on one substrate didn't: they were 0.44 eV off against 0.38, though 70% of those measured at 0.2 eV or more had the right sign. The works were compared with those of 62 pairs, mostly from liquid drops on ceramics or glass and then raised by 28% (the median by which the solid metals' calculated surface energies exceed their liquids' measured surface tensions), and were 0.76 J/m² too high on average, most of all on nitrides, SiC and diamond, and their differences were worse than predicting none (1.04 against 0.54 J/m²). The dipole is unchecked. Where two metals' barriers were calculated to differ by 0.65 eV or more, the measured difference was typically a third of that, so a ranking of metals is the calculation's, and may not hold in real contacts. The 25 electron barriers that were calculated at 0.6 eV or less, with 1.5 eV or more for holes, were 0.5 eV too low on average. About a fifth of the library was added after this comparison: most of its magnets, ordered alloys and semimetals, every crystal of over 24 atoms, and those with Pr, Nd or a noble gas. Eleven electron barriers with those metals, seven of them Cr's, were then 0.77 eV off, or 0.43 without Cr on BN, which was 2.2 eV too low. Three more were stopped unfinished.", "properties": {"electron barrier": {"bar": "missed, with an error in a change of substrate of 0.63 eV, against a bar of 0.40 and 1.31 for predicting no change", "least_change_taken_as_resolved": "0.65 eV"}, "hole barrier": {"bar": "missed, with an error in a change of substrate of 0.80 eV, against a bar of 0.40 and 1.71 for predicting no change", "least_change_taken_as_resolved": "0.8 eV"}}, "failed": {"a barrier's change between two metals on one substrate": "an error of 0.44 eV, against a bar of 0.40 and 0.38 for predicting no change", "work of separation": "an error in a change of 1.04 J/m², against a bar of 0.45 and 0.54 for predicting no change"}}, "known_limit": "Against measurements of liquid metals on crystals with a gap, this method's works of separation did worse than predicting no change. They are those of ideal, clean faces, and can be many times the measured ones, above all on diamond, SiC and nitrides.", "warnings": ["Nothing tests how far the two crystals would react in time, or whether this interface could be grown. Other faces, endings or oxygen contents can give very different values."], "caution": "Some of these results are doubtful; see the notes after them.", "substrate": {"formula": "CuSbS2", "space_group": "Pnma", "lattice_lengths_A": [6.042, 3.769, 14.415], "face": "(001)", "cells_in_the_ending": 1, "outer_planes_before_relaxing": "Sb, S at 0.5 Å, CuS at 1.6 Å", "on_the_relaxed_bare_face": "each element's outermost atom lies at a depth of 0.0 Å for Sb, 0.4 Å for S and 1.5 Å for Cu", "hse06_gap_eV": 1.64, "r2scan_rvv10_gap_without_spin_orbit_coupling_eV": 1.0, "spin_orbit_coupling_included": true, "bare_ionisation_energy_eV": 5.09, "bare_electron_affinity_eV": 3.45}, "film": {"formula": "Nb2B3", "space_group": "Cmcm", "lattice_lengths_A": [3.302, 19.476, 3.123], "face": "(010)", "cells_in_the_ending": 1, "outer_planes_before_relaxing": "Nb, B at 0.7 Å, B at 1.7 Å, Nb at 2.6 Å", "on_the_relaxed_bare_face": "each element's outermost atom lies at a depth of 0.0 Å for Nb and 0.7 Å for B", "note": "The lattice lengths are the unstrained crystal's, and the bare levels the strained film's.", "bare_work_function_eV": 4.34}, "fit": "7 cells of Nb₂B₃(010) on 3 of CuSbS₂(001), with [201] along [1-10], in 68.3 Å² and 236 atoms; the film is strained by −2.0% and −3.5% in the plane and +1.6% along its normal", "values": {"electron_barrier_eV": 0.85, "hole_barrier_eV": 0.79, "work_of_separation_J_per_m2": 2.71, "shortest_distance_across_A": 2.4, "interface_dipole_eV": 0.03}, "standard_errors": {"electron_barrier_eV": 0.09, "hole_barrier_eV": 0.09, "interface_dipole_eV": 0.3, "shortest_distance_across_A": 0.05}, "definitions": {"electron_barrier_eV": "The substrate's conduction edge less the Fermi level.", "hole_barrier_eV": "The Fermi level less the substrate's valence edge.", "work_of_separation_J_per_m2": "The energy to part the interface into two relaxed slabs, with the film still strained.", "shortest_distance_across_A": "The shortest distance between an atom of the substrate and one of the film.", "interface_dipole_eV": "How far joining raises the film's levels against the substrate's, from where a common vacuum level puts them.", "standard_errors": "Rough allowances for tied endings, a field in a slab, charge in r²SCAN's bands or a semimetal's gap on the k-mesh. They aren't statistical, and leave out the method's own error."}, "search": ["the learned potential PET-MAD, with D3's dispersion, relaxed 32 placings of 2 pairs of endings, and has a work of separation of 2.71 J/m² for this one", "CuSbS₂ ends, before relaxing and in one cell of its face, in Sb, S at 0.5 Å, CuS at 1.6 Å", "Nb₂B₃ ends, before relaxing and in one cell of its face, in Nb, B at 0.7 Å, B at 1.7 Å, Nb at 2.6 Å"], "other_endings": ["in the same DFT with CuSbS₂ ending in CuS, S at 1.2 Å, Sb at 1.7 Å, which ranks 0.02 J/m² behind: electron barrier 0.67 eV, hole barrier 0.97 eV, dipole −0.57 eV and work of separation 2.70 J/m², with a bare ionisation energy of 5.87 eV for CuSbS₂ and B–Cu nearest across (its joined cell's furthest atom, of S, moved 1.64 Å; less sure, for a rearranged joined cell and the start of a reaction or of mixing)", "another pair of endings ties with the first, in this ranking or in the potential's alone, so its values could have come first"], "bonding": "shortest distance across 2.40 Å (Nb–S, the film's atom first); contacts within 1.17 times their covalent radii and 0.7 Å of both atoms' shortest: Nb–S 8.8 per nm² at 2.40–2.76 Å, Nb–Sb 14.6 per nm² at 2.77–3.19 Å, Nb–Cu 2.9 per nm² at 2.93–3.01 Å", "structure": {"cell_A": [[3.769, 6.042, 0.0], [-7.538, 6.042, 0.0], [0.0, 0.0, 60.48]], "symbols": "Sb S Cu S S Cu S Sb Sb S Cu S S Cu S Sb Sb S Cu S S Cu S Sb Sb S Cu S S Cu S Sb Sb S Cu S S Cu S Sb Sb S Cu S S Cu S Sb Sb S Cu S S Cu S Sb Sb S Cu S S Cu S Sb Sb S Cu S S Cu S Sb Sb S Cu S S Cu S Sb Sb S Cu S S Cu S Sb Sb S Cu S S Cu S Sb Nb B B Nb B B Nb B B Nb Nb B B Nb B B Nb B B Nb Nb B B Nb B B Nb B B Nb Nb B B Nb B B Nb B B Nb Nb B B Nb B B Nb B B Nb Nb B B Nb B B Nb B B Nb Nb B B Nb B B Nb B B Nb Nb B B Nb B B Nb B B Nb Nb B B Nb B B Nb B B Nb Nb B B Nb B B Nb B B Nb Nb B B Nb B B Nb B B Nb Nb B B Nb B B Nb B B Nb Nb B B Nb B B Nb B B Nb Nb B B Nb B B Nb B B Nb", "substrate_atoms": 96, "positions_from_the_learned_potential_A": [[-2.82, 10.54, 6.8], [-2.82, 6.82, 7.18], [-0.93, 7.54, 8.25], [-0.94, 9.8, 8.38], [-0.95, 6.81, 10.41], [-4.71, 4.53, 10.51], [-2.83, 9.82, 11.57], [-2.83, 7.41, 12.05], [-4.71, 4.67, 13.89], [-0.94, 8.31, 14.37], [-2.83, 7.56, 15.46], [-2.83, 11.33, 15.54], [-2.83, 8.31, 17.61], [-2.83, 10.58, 17.69], [-4.71, 5.29, 18.78], [-0.94, 7.69, 19.26], [-2.83, 10.43, 21.1], [-2.83, 6.79, 21.58], [-0.94, 7.55, 22.66], [-4.71, 3.78, 22.75], [-0.94, 6.8, 24.82], [-4.71, 4.53, 24.9], [-2.83, 9.82, 25.99], [-2.83, 7.41, 26.47], [-4.71, 4.67, 28.3], [-0.94, 8.31, 28.79], [-2.81, 7.51, 29.88], [-2.83, 11.29, 30.02], [-3.08, 8.0, 32.06], [-2.61, 10.13, 31.88], [-5.47, 4.91, 33.79], [-1.63, 7.53, 34.03], [0.95, 4.49, 6.8], [-6.59, 6.82, 7.18], [-4.7, 7.54, 8.25], [-4.71, 9.8, 8.38], [-4.72, 6.81, 10.41], [-4.71, 10.57, 10.51], [0.94, 3.77, 11.57], [-6.6, 7.41, 12.05], [2.83, 4.67, 13.89], [-4.71, 8.31, 14.37], [0.94, 1.52, 15.46], [0.94, 5.28, 15.54], [0.94, 2.26, 17.61], [0.94, 4.54, 17.69], [2.83, 5.29, 18.78], [-4.71, 7.69, 19.26], [0.94, 4.39, 21.1], [-6.6, 6.79, 21.58], [-4.71, 7.55, 22.66], [-4.71, 9.82, 22.75], [-4.71, 6.8, 24.82], [-4.71, 10.57, 24.9], [0.94, 3.77, 25.99], [-6.6, 7.41, 26.47], [2.83, 4.67, 28.3], [-4.71, 8.31, 28.79], [-6.59, 7.52, 29.78], [0.91, 5.38, 29.98], [0.84, 2.3, 31.83], [0.57, 4.51, 32.02], [1.56, 5.51, 33.81], [-5.6, 8.27, 34.09], [-2.82, 4.49, 6.8], [0.95, 6.82, 7.18], [-0.93, 1.5, 8.25], [-0.94, 3.76, 8.38], [-0.95, 0.77, 10.41], [-0.94, 4.53, 10.51], [-2.83, 3.77, 11.57], [0.94, 7.41, 12.05], [-0.94, 4.67, 13.89], [-0.94, 2.27, 14.37], [0.94, 7.56, 15.46], [-2.83, 5.28, 15.54], [0.94, 8.31, 17.61], [-2.83, 4.54, 17.69], [-0.94, 5.29, 18.78], [-0.94, 1.65, 19.26], [-2.83, 4.39, 21.1], [0.94, 6.79, 21.58], [-0.94, 1.51, 22.66], [-0.94, 3.78, 22.75], [-0.94, 0.76, 24.82], [-0.94, 4.53, 24.9], [-2.83, 3.77, 25.99], [0.94, 7.41, 26.47], [-0.94, 4.67, 28.3], [-0.94, 2.27, 28.79], [0.94, 7.67, 29.9], [-2.82, 5.22, 29.91], [0.62, 8.41, 31.98], [-3.4, 4.22, 33.42], [-1.2, 4.34, 33.77], [-1.25, 1.68, 33.3], [-3.1, 10.04, 53.68], [-6.33, 6.15, 52.97], [-5.53, 4.86, 52.02], [-3.91, 11.33, 51.08], [-5.53, 4.86, 50.19], [-6.33, 6.16, 49.28], [-3.1, 10.04, 48.39], [-6.33, 6.16, 47.47], [-5.53, 4.86, 46.51], [-3.91, 11.33, 45.75], [-5.53, 4.86, 43.88], [-3.91, 11.33, 43.12], [-3.1, 10.04, 42.16], [-6.33, 6.16, 41.24], [-3.1, 10.04, 40.35], [-3.91, 11.34, 39.44], [-4.45, 9.18, 38.55], [-3.9, 11.35, 37.59], [-3.11, 10.04, 36.72], [2.27, 4.42, 35.86], [2.82, 6.59, 53.68], [-0.41, 2.7, 52.97], [0.4, 1.41, 52.02], [-1.76, 1.84, 51.08], [0.4, 1.41, 50.19], [-0.41, 2.7, 49.28], [2.82, 6.59, 48.39], [-0.41, 2.7, 47.47], [0.4, 1.41, 46.51], [-1.76, 1.84, 45.75], [0.4, 1.41, 43.88], [-1.76, 1.84, 43.12], [2.82, 6.59, 42.16], [-0.41, 2.7, 41.24], [2.82, 6.59, 40.34], [-1.76, 1.84, 39.43], [1.49, 5.73, 38.51], [-1.76, 1.84, 37.56], [2.85, 6.6, 36.68], [0.66, 6.97, 35.81], [-5.79, 8.31, 53.68], [2.28, 4.43, 52.97], [-4.45, 9.18, 52.02], [0.94, 3.57, 51.08], [-4.45, 9.18, 50.19], [2.28, 4.43, 49.28], [-5.79, 8.31, 48.39], [2.28, 4.43, 47.47], [-4.45, 9.18, 46.51], [0.93, 3.57, 45.75], [-4.45, 9.18, 43.88], [0.93, 3.57, 43.12], [-5.8, 8.31, 42.16], [2.28, 4.43, 41.24], [-5.8, 8.31, 40.34], [0.93, 3.57, 39.44], [0.39, 1.41, 38.53], [0.93, 3.56, 37.61], [-5.81, 8.31, 36.77], [-0.42, 2.74, 35.78], [-2.56, 3.13, 53.68], [-2.03, 5.29, 52.97], [-1.22, 4.0, 52.02], [-3.37, 4.43, 51.08], [-1.22, 4.0, 50.19], [-2.03, 5.29, 49.28], [-2.56, 3.14, 48.39], [-2.03, 5.29, 47.47], [-1.22, 4.0, 46.51], [-3.37, 4.43, 45.75], [-1.22, 4.0, 43.88], [-3.37, 4.43, 43.12], [-2.57, 3.14, 42.16], [-2.03, 5.29, 41.24], [-2.56, 3.13, 40.34], [-3.37, 4.43, 39.44], [-0.13, 8.32, 38.54], [-3.38, 4.42, 37.58], [-2.6, 3.11, 36.67], [-1.02, 9.62, 35.83], [0.13, 4.86, 53.68], [0.67, 7.02, 52.97], [1.47, 5.72, 52.02], [-0.68, 6.16, 51.08], [1.47, 5.72, 50.19], [0.67, 7.02, 49.28], [0.13, 4.86, 48.39], [0.66, 7.02, 47.47], [1.47, 5.72, 46.51], [-0.68, 6.16, 45.75], [1.47, 5.72, 43.88], [-0.68, 6.16, 43.12], [0.13, 4.86, 42.16], [0.67, 7.02, 41.24], [0.13, 4.86, 40.34], [-0.67, 6.15, 39.44], [-1.23, 3.99, 38.51], [-0.67, 6.15, 37.6], [0.12, 4.86, 36.71], [-2.02, 5.31, 35.82], [-4.18, 5.72, 53.68], [-3.64, 7.88, 52.97], [-2.83, 6.59, 52.02], [-4.99, 7.02, 51.08], [-2.83, 6.59, 50.19], [-3.64, 7.88, 49.28], [-4.18, 5.72, 48.39], [-3.64, 7.88, 47.47], [-2.84, 6.59, 46.51], [-4.99, 7.02, 45.75], [-2.84, 6.59, 43.88], [-4.99, 7.02, 43.12], [-4.18, 5.72, 42.16], [-3.64, 7.88, 41.24], [-4.18, 5.72, 40.35], [-4.99, 7.02, 39.45], [-5.52, 4.86, 38.53], [-5.0, 7.01, 37.63], [-4.18, 5.73, 36.73], [-6.26, 6.14, 35.82], [-1.49, 7.45, 53.68], [-0.95, 9.61, 52.97], [-0.14, 8.31, 52.02], [-2.29, 8.75, 51.08], [-0.14, 8.31, 50.19], [-0.95, 9.61, 49.28], [-1.49, 7.45, 48.39], [-0.95, 9.61, 47.47], [-0.14, 8.31, 46.51], [-2.3, 8.74, 45.75], [-0.14, 8.31, 43.88], [-2.3, 8.75, 43.12], [-1.49, 7.45, 42.16], [-0.95, 9.61, 41.24], [-1.48, 7.45, 40.35], [-2.29, 8.75, 39.45], [-2.83, 6.59, 38.55], [-2.28, 8.75, 37.64], [-1.46, 7.45, 36.77], [-3.62, 7.88, 35.98]], "relaxed_positions_A": [[-2.82, 10.54, 6.8], [-2.82, 6.82, 7.18], [-0.93, 7.54, 8.25], [-0.94, 9.8, 8.38], [-0.95, 6.81, 10.41], [-4.71, 4.53, 10.51], [-2.83, 9.82, 11.57], [-2.83, 7.41, 12.05], [-4.71, 4.67, 13.89], [-0.94, 8.31, 14.37], [-2.83, 7.56, 15.46], [-2.83, 11.33, 15.54], [-2.83, 8.31, 17.61], [-2.83, 10.58, 17.69], [-4.71, 5.29, 18.78], [-0.94, 7.69, 19.26], [-2.83, 10.43, 21.1], [-2.83, 6.79, 21.58], [-0.94, 7.55, 22.66], [-4.71, 3.78, 22.75], [-0.94, 6.8, 24.82], [-4.71, 4.53, 24.9], [-2.83, 9.82, 25.99], [-2.83, 7.41, 26.47], [-4.71, 4.67, 28.3], [-0.94, 8.31, 28.79], [-2.8, 7.53, 29.86], [-2.83, 11.3, 30.02], [-3.07, 7.96, 32.04], [-2.64, 10.09, 31.86], [-5.5, 4.86, 33.78], [-1.64, 7.53, 34.05], [0.95, 4.49, 6.8], [-6.59, 6.82, 7.18], [-4.7, 7.54, 8.25], [-4.71, 9.8, 8.38], [-4.72, 6.81, 10.41], [-4.71, 10.57, 10.51], [0.94, 3.77, 11.57], [-6.6, 7.41, 12.05], [2.83, 4.67, 13.89], [-4.71, 8.31, 14.37], [0.94, 1.52, 15.46], [0.94, 5.28, 15.54], [0.94, 2.26, 17.61], [0.94, 4.54, 17.69], [2.83, 5.29, 18.78], [-4.71, 7.69, 19.26], [0.94, 4.39, 21.1], [-6.6, 6.79, 21.58], [-4.71, 7.55, 22.66], [-4.71, 9.82, 22.75], [-4.71, 6.8, 24.82], [-4.71, 10.57, 24.9], [0.94, 3.77, 25.99], [-6.6, 7.41, 26.47], [2.83, 4.67, 28.3], [-4.71, 8.31, 28.79], [-6.58, 7.53, 29.8], [0.9, 5.38, 29.98], [0.82, 2.33, 31.84], [0.53, 4.55, 32.03], [1.64, 5.47, 33.78], [-5.66, 8.26, 34.13], [-2.82, 4.49, 6.8], [0.95, 6.82, 7.18], [-0.93, 1.5, 8.25], [-0.94, 3.76, 8.38], [-0.95, 0.77, 10.41], [-0.94, 4.53, 10.51], [-2.83, 3.77, 11.57], [0.94, 7.41, 12.05], [-0.94, 4.67, 13.89], [-0.94, 2.27, 14.37], [0.94, 7.56, 15.46], [-2.83, 5.28, 15.54], [0.94, 8.31, 17.61], [-2.83, 4.54, 17.69], [-0.94, 5.29, 18.78], [-0.94, 1.65, 19.26], [-2.83, 4.39, 21.1], [0.94, 6.79, 21.58], [-0.94, 1.51, 22.66], [-0.94, 3.78, 22.75], [-0.94, 0.76, 24.82], [-0.94, 4.53, 24.9], [-2.83, 3.77, 25.99], [0.94, 7.41, 26.47], [-0.94, 4.67, 28.3], [-0.94, 2.27, 28.79], [0.95, 7.67, 29.9], [-2.83, 5.24, 29.9], [0.58, 8.44, 31.96], [-3.4, 4.32, 33.36], [-1.24, 4.39, 33.76], [-1.32, 1.69, 33.31], [-3.11, 10.04, 53.72], [-6.34, 6.15, 53.01], [-5.53, 4.86, 52.06], [-3.91, 11.33, 51.13], [-5.53, 4.86, 50.23], [-6.34, 6.15, 49.33], [-3.11, 10.04, 48.44], [-6.34, 6.16, 47.51], [-5.53, 4.86, 46.55], [-3.92, 11.33, 45.8], [-5.53, 4.86, 43.92], [-3.92, 11.33, 43.17], [-3.11, 10.04, 42.2], [-6.34, 6.16, 41.28], [-3.1, 10.05, 40.38], [-3.91, 11.34, 39.47], [-4.45, 9.17, 38.58], [-3.91, 11.34, 37.61], [-3.13, 10.03, 36.72], [2.27, 4.43, 35.89], [2.82, 6.59, 53.72], [-0.42, 2.7, 53.01], [0.39, 1.41, 52.06], [-1.76, 1.84, 51.13], [0.39, 1.41, 50.23], [-0.42, 2.7, 49.33], [2.82, 6.59, 48.44], [-0.42, 2.7, 47.51], [0.39, 1.41, 46.55], [-1.76, 1.84, 45.8], [0.39, 1.41, 43.92], [-1.76, 1.84, 43.17], [2.81, 6.59, 42.2], [-0.41, 2.7, 41.28], [2.81, 6.59, 40.37], [-1.76, 1.84, 39.46], [1.48, 5.73, 38.54], [-1.77, 1.84, 37.58], [2.85, 6.6, 36.69], [0.66, 6.98, 35.85], [-5.8, 8.31, 53.72], [2.28, 4.43, 53.01], [-4.45, 9.18, 52.06], [0.93, 3.57, 51.13], [-4.45, 9.18, 50.23], [2.28, 4.43, 49.33], [-5.8, 8.31, 48.44], [2.28, 4.43, 47.51], [-4.45, 9.18, 46.55], [0.93, 3.57, 45.8], [-4.45, 9.18, 43.92], [0.93, 3.57, 43.17], [-5.8, 8.31, 42.2], [2.28, 4.43, 41.28], [-5.8, 8.32, 40.37], [0.93, 3.56, 39.47], [0.37, 1.41, 38.58], [0.93, 3.57, 37.62], [-5.82, 8.31, 36.78], [-0.45, 2.72, 35.81], [-2.57, 3.13, 53.72], [-2.03, 5.29, 53.01], [-1.22, 4.0, 52.06], [-3.38, 4.43, 51.13], [-1.22, 4.0, 50.23], [-2.03, 5.29, 49.33], [-2.57, 3.13, 48.44], [-2.03, 5.29, 47.51], [-1.22, 4.0, 46.55], [-3.38, 4.43, 45.8], [-1.22, 4.0, 43.92], [-3.38, 4.43, 43.17], [-2.57, 3.13, 42.2], [-2.03, 5.29, 41.28], [-2.56, 3.14, 40.37], [-3.37, 4.43, 39.47], [-0.13, 8.32, 38.58], [-3.38, 4.42, 37.6], [-2.61, 3.12, 36.7], [-1.01, 9.63, 35.84], [0.12, 4.86, 53.72], [0.66, 7.02, 53.01], [1.47, 5.72, 52.06], [-0.68, 6.16, 51.13], [1.47, 5.72, 50.23], [0.66, 7.02, 49.33], [0.12, 4.86, 48.44], [0.66, 7.02, 47.51], [1.47, 5.72, 46.55], [-0.69, 6.16, 45.8], [1.47, 5.72, 43.92], [-0.69, 6.16, 43.17], [0.12, 4.86, 42.2], [0.66, 7.02, 41.28], [0.12, 4.86, 40.37], [-0.68, 6.15, 39.47], [-1.23, 3.99, 38.53], [-0.67, 6.16, 37.62], [0.12, 4.86, 36.73], [-2.01, 5.31, 35.84], [-4.18, 5.72, 53.72], [-3.65, 7.88, 53.01], [-2.84, 6.59, 52.06], [-4.99, 7.02, 51.13], [-2.84, 6.59, 50.23], [-3.65, 7.88, 49.33], [-4.18, 5.72, 48.44], [-3.65, 7.88, 47.51], [-2.84, 6.59, 46.55], [-4.99, 7.02, 45.8], [-2.84, 6.59, 43.92], [-4.99, 7.02, 43.17], [-4.18, 5.72, 42.2], [-3.64, 7.88, 41.28], [-4.19, 5.72, 40.38], [-5.0, 7.02, 39.48], [-5.53, 4.86, 38.55], [-5.01, 7.0, 37.64], [-4.16, 5.74, 36.73], [-6.28, 6.14, 35.88], [-1.49, 7.45, 53.72], [-0.95, 9.61, 53.01], [-0.15, 8.31, 52.06], [-2.3, 8.74, 51.13], [-0.15, 8.31, 50.23], [-0.95, 9.61, 49.33], [-1.49, 7.45, 48.44], [-0.95, 9.61, 47.51], [-0.15, 8.31, 46.55], [-2.3, 8.74, 45.8], [-0.15, 8.31, 43.92], [-2.3, 8.74, 43.17], [-1.49, 7.45, 42.2], [-0.95, 9.61, 41.28], [-1.49, 7.45, 40.38], [-2.29, 8.75, 39.48], [-2.84, 6.59, 38.58], [-2.29, 8.76, 37.65], [-1.47, 7.46, 36.78], [-3.63, 7.88, 35.98]], "largest_force_eV_per_A": 0.062}, "notes_on_the_results": {"warnings": ["The joined cell has rearranged, moving an atom of Cu in CuSbS₂ by 1.4 Å, and another search could end elsewhere.", "The crystals have begun to react or mix, and the values include that. These atoms have lost at least half of their shortest bonds to their own crystal, and are bonded to the other: 2 Sb of CuSbS₂ (from S to Nb)."]}, "run_times": ["structure search with the learned potential PET-MAD and D3 (236 atoms): 469 s on 16 vCPUs (AMD EPYC).", "r²SCAN+rVV10 potentials and edges of a bulk crystal in our DFT code (16 atoms): 7 s on 16 vCPUs (AMD EPYC).", "HSE06 band edges of a bulk crystal in our DFT code (16 atoms): 11 s on 16 vCPUs (AMD EPYC).", "r²SCAN+rVV10 relaxation of a slab in our DFT code, 5 runs (96 to 236 atoms): 75 to 845 s each on 16 vCPUs (AMD EPYC, Intel Xeon).", "r²SCAN+rVV10 single point of a slab in our DFT code, 2 runs (236 atoms): 413 to 516 s each on 60 vCPUs (AMD EPYC, Intel Xeon).", "r²SCAN+rVV10 single point of a slab in our DFT code, 3 runs (96 to 140 atoms): 94 to 186 s each on 16 vCPUs (AMD EPYC)."]}